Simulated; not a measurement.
{"formula": "Nb3Se5", "space_group": "P1", "property": "orbital make-up of the electronic states", "method": {"name": "r²SCAN, with Löwdin's projections of the states", "program": "our DFT code", "known_error": "In our tests on 61 crystals, our DFT code and VASP agreed within 0.05 eV on a centre and 1 point on a share nine times in ten, but another choice of orbitals often changes a share by 10 to 60% of itself, and typically moves a centre by 0.1 eV, or by 0.3 for an early metal's d and 0.7 for a metal's p."}, "notes": ["Our DFT code projects the states on free atoms' orbitals, made orthogonal by Löwdin's method, and our own script averages over energy, so counts and shares are approximate.", "A shell's centre is the mean energy of the middle 80% of its filled states, over all its element's atoms, and its marks are the means around their 10% and 90% points. Its count includes its share of the bonds, so a formally empty shell has one too.", "Energies are from the Fermi level, and states are counted down to −17 eV. A shell may have gaps between its marks, so its centre is a mean and needn't be a level. Weight in a distant band can pull a mark far out, and the centre too.", "Densities of states are of both spins, and are converged to about 5%, except beside narrow peaks and in dips. Those at the Fermi level are averaged over about 0.1 eV, so beside a steep edge they take in its tail.", "The rest of the states lies in shells that aren't named, such as most elements' outer s, or in no orbital, as between the atoms. Most metals' empty p shells aren't projected on, so their neighbours' counts and shares take in part of that weight.", "These states are calculated without spin–orbit coupling, which would split Se 4p."], "caution": "The crystal's structure or ground state is in some doubt; see the notes after the results.", "structure": {"cell": {"a": 6.089, "b": 7.472, "c": 8.282, "alpha": 108.23, "beta": 97.23, "gamma": 105.58}, "sites": [["Nb", "1a", 0, 0, 0], ["Nb", "1a", 0.0734, 0.3114, 0.7826], ["Nb", "1a", 0.1961, 0.3893, 0.4043], ["Nb", "1a", 0.4046, 0.7865, 0.7995], ["Nb", "1a", 0.599, 0.1906, 0.1942], ["Nb", "1a", 0.8044, 0.5838, 0.599], ["Se", "1a", 0.0354, 0.6493, 0.9169], ["Se", "1a", 0.1038, 0.9453, 0.6898], ["Se", "1a", 0.2319, 0.0353, 0.2993], ["Se", "1a", 0.305, 0.3578, 0.0983], ["Se", "1a", 0.4539, 0.4304, 0.7055], ["Se", "1a", 0.5017, 0.7434, 0.4962], ["Se", "1a", 0.6355, 0.837, 0.1024], ["Se", "1a", 0.6974, 0.1511, 0.8899], ["Se", "1a", 0.8151, 0.2133, 0.4882], ["Se", "1a", 0.9037, 0.5492, 0.2974]], "relaxed_in": "r²SCAN", "starting_structure": "a guess, made by putting other elements into another crystal's structure, and relaxing or resizing it with learned potentials"}, "values": {"filled_shells": {"Nb 4d": {"electrons_per_atom": 4.2, "centre_eV": -3.17, "lower_mark_eV": null, "upper_mark_eV": -0.7}, "Se 4p": {"electrons_per_atom": 4.3, "centre_eV": -3.95, "lower_mark_eV": -6.0, "upper_mark_eV": -1.9}}, "states_at_the_fermi_level_per_eV_per_atom": 0.07, "mean_states_per_eV_per_atom_in_ranges_from_the_fermi_level": {"−1.5 to 0 eV": 0.42, "−0.3 to 0 eV": 0.12, "0 to 0.3 eV": 0.36, "0 to 1.5 eV": 0.43}, "shares_at_the_fermi_level_percent": {"Nb 4d": 74, "Se 4p": 21, "the rest": 4}, "states_at_the_fermi_level_per_eV_per_atom_of_its_element": {"Nb 4d": 0.14, "Se 4p": 0.024}}, "ground_state": {"method": "r²SCAN", "program": "our DFT code", "energy_above_hull_meV_per_atom": 20, "magnetic_order": "none"}, "notes_on_the_results": {"notes": ["Part of Nb 4d lies far down, among the s bands, which pull its lower mark down to −8.4 eV, so that isn't given as a value.", "Within 1.5 eV of the Fermi level the density of states, per eV and atom and averaged over about 0.1 eV, is highest (0.79) at −0.90 eV. It stays above half of that from −1.28 to −0.48 eV. Within 1.5 eV of the Fermi level it is lowest (0.061) at −0.05 eV.", "The remaining notes are on the crystal's structure and ground state.", "The ground state's bands, in r²SCAN, touch or overlap only slightly, and that functional can close a real gap."]}, "run_times": {"this_property": ["Our DFT code, r²SCAN single point with density of states (16 atoms, 180 k-points, 1,080-point k-mesh for the density of states): 10 min on 16 vCPUs (AMD EPYC)."]}}